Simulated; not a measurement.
{"series": "Wet etching by H₂O₂ with HCl, as an oxidant, with 3 further water molecules: Si–H, with SiH₃ or GeH₃ on the centre", "what_changes": "the number of GeH₃ groups on the centre", "about": "These values are gathered from the members' own records, and the series may have further members that aren't given here. A pair of members is compared in the methods that have both. The methods disagree on it if two put it in opposite orders, each by more than any stated margin, and it's otherwise too close to tell if one is within that margin. Signs are counted likewise. A percentage is null where the mean size is within the margin. Agreement between methods doesn't show that they're right.", "quantities": [{"quantity": "the free-energy barrier at 25 °C, in kJ/mol, as the largest rise from the separate reactants, their complex or an intermediate", "methods_and_checks": ["Each cluster is a free molecule, whose name gives the bond that breaks after a dash, or as atoms 1 and 2 of its SMILES, and one step's rate isn't a film's etch rate. The functionals' values are def2-TZVPD single points by PySCF 2.15.1, in SMD water unless another continuum is named, on B3LYP-D4's structures, which a learned potential proposed, and with B3LYP-D4's vibrations. Any CCSD(T) is Psi4 1.11's DLPNO, with MP2's correction to the basis limit and ωB97M-V's solvation. The separate reactants are the cluster alone, and the etchant with its waters, each at 1 mol/L but for water, which is pure. Every method's barrier is along the path whose top is the lowest found by ωB97M-V, though it may start from a minimum beside that path, and every method's highest free energy is on that same path, which needn't be the lowest by the other methods. These calculations missed their check against measurements. ωB97M-V's barriers are 13 kJ/mol (17%) off on average for molecules in water, and order 49 of 53 clearly different pairs rightly, but its differences are about as far off as the measured ones are large. Against films' etch rates it's 27 kJ/mol (30%) off for Si, Ge and their compounds, and 44 (54%) too low for metals' oxides. It orders only 24 of 35 clear pairs of films rightly, and wrongly makes nitride faster than silica in dilute HF, and Ge slower than Si in H₂O₂.", "In our oxidations by peroxides, ωB97M-V is on average 14 kJ/mol (about 12% of the barrier) above CCSD(T) at 100 highest saddles whose O–O is over 1.7 Å, by up to 49, but on average level with it at 292 shorter ones. So a barrier with a long O–O is probably too high, and its choice between two mechanisms with unlike O–O lengths is unreliable.", "The products' complex is the lowest oxidised form that was found, which may lie further steps beyond the last saddle.", "The etchant's parts start together, and the cost of bringing them together from a dilute bath is left out."], "members": [{"member": "Si(SiH₃)₃–H", "note": "Oxidation in one step. Its zero leaves out the coming together of Cl⁻, H₃O⁺ and H₂O₂ from a dilute bath, whose free energy is +42 kJ/mol by ωB97M-V at 1 mol/L, from three waters round each.", "ωB97M-V": 139.1, "PBE0-D3(BJ)": 117.2, "r²SCAN-D4": 85.1, "LC-ωPBE-D3(BJ)": 159.7, "ωB97M-V in C-PCM": 138.7}, {"member": "Si(GeH₃)₃–H", "note": "Oxidation in one step. Its zero leaves out the coming together of Cl⁻, H₃O⁺ and H₂O₂ from a dilute bath, whose free energy is +42 kJ/mol by ωB97M-V at 1 mol/L, from three waters round each.", "ωB97M-V": 138.5, "PBE0-D3(BJ)": 115.4, "r²SCAN-D4": 83.6, "LC-ωPBE-D3(BJ)": 158.0, "ωB97M-V in C-PCM": 140.1}], "agreement": {"margin": 4.0, "all methods": {"on_each_member's_sign": {"agree": 2, "disagree": 0}, "on_each_pair's_order": {"agree": 0, "disagree": 0, "too_close_to_tell": 1}}, "PBE0-D3(BJ) against ωB97M-V": {"on_each_member's_sign": {"agree": 2, "disagree": 0}, "on_each_pair's_order": {"agree": 0, "disagree": 0, "too_close_to_tell": 1}, "mean_difference": -22.5, "mean_absolute_difference_as_percent_of_the_mean_size": 16.2, "mean_absolute_difference_in_changes_between_members_as_percent_of_their_mean_size": null}, "r²SCAN-D4 against ωB97M-V": {"on_each_member's_sign": {"agree": 2, "disagree": 0}, "on_each_pair's_order": {"agree": 0, "disagree": 0, "too_close_to_tell": 1}, "mean_difference": -54.5, "mean_absolute_difference_as_percent_of_the_mean_size": 39.2, "mean_absolute_difference_in_changes_between_members_as_percent_of_their_mean_size": null}, "LC-ωPBE-D3(BJ) against ωB97M-V": {"on_each_member's_sign": {"agree": 2, "disagree": 0}, "on_each_pair's_order": {"agree": 0, "disagree": 0, "too_close_to_tell": 1}, "mean_difference": 20.0, "mean_absolute_difference_as_percent_of_the_mean_size": 14.4, "mean_absolute_difference_in_changes_between_members_as_percent_of_their_mean_size": null}, "ωB97M-V in C-PCM against ωB97M-V": {"on_each_member's_sign": {"agree": 2, "disagree": 0}, "on_each_pair's_order": {"agree": 0, "disagree": 0, "too_close_to_tell": 1}, "mean_difference": 0.6, "mean_absolute_difference_as_percent_of_the_mean_size": 0.7, "mean_absolute_difference_in_changes_between_members_as_percent_of_their_mean_size": null}}}, {"quantity": "the path's highest free energy above the separate reactants at 25 °C, in kJ/mol", "methods_and_checks": ["Each cluster is a free molecule, whose name gives the bond that breaks after a dash, or as atoms 1 and 2 of its SMILES, and one step's rate isn't a film's etch rate. The functionals' values are def2-TZVPD single points by PySCF 2.15.1, in SMD water unless another continuum is named, on B3LYP-D4's structures, which a learned potential proposed, and with B3LYP-D4's vibrations. Any CCSD(T) is Psi4 1.11's DLPNO, with MP2's correction to the basis limit and ωB97M-V's solvation. The separate reactants are the cluster alone, and the etchant with its waters, each at 1 mol/L but for water, which is pure. Every method's barrier is along the path whose top is the lowest found by ωB97M-V, though it may start from a minimum beside that path, and every method's highest free energy is on that same path, which needn't be the lowest by the other methods. These calculations missed their check against measurements. ωB97M-V's barriers are 13 kJ/mol (17%) off on average for molecules in water, and order 49 of 53 clearly different pairs rightly, but its differences are about as far off as the measured ones are large. Against films' etch rates it's 27 kJ/mol (30%) off for Si, Ge and their compounds, and 44 (54%) too low for metals' oxides. It orders only 24 of 35 clear pairs of films rightly, and wrongly makes nitride faster than silica in dilute HF, and Ge slower than Si in H₂O₂.", "In our oxidations by peroxides, ωB97M-V is on average 14 kJ/mol (about 12% of the barrier) above CCSD(T) at 100 highest saddles whose O–O is over 1.7 Å, by up to 49, but on average level with it at 292 shorter ones. So a barrier with a long O–O is probably too high, and its choice between two mechanisms with unlike O–O lengths is unreliable.", "The products' complex is the lowest oxidised form that was found, which may lie further steps beyond the last saddle.", "The etchant's parts start together, and the cost of bringing them together from a dilute bath is left out."], "members": [{"member": "Si(SiH₃)₃–H", "ωB97M-V": 139.1, "PBE0-D3(BJ)": 117.2, "r²SCAN-D4": 85.1, "LC-ωPBE-D3(BJ)": 159.7, "ωB97M-V in C-PCM": 138.7}, {"member": "Si(GeH₃)₃–H", "ωB97M-V": 138.5, "PBE0-D3(BJ)": 115.4, "r²SCAN-D4": 83.6, "LC-ωPBE-D3(BJ)": 158.0, "ωB97M-V in C-PCM": 140.1}], "agreement": {"margin": 4.0, "all methods": {"on_each_member's_sign": {"agree": 2, "disagree": 0}, "on_each_pair's_order": {"agree": 0, "disagree": 0, "too_close_to_tell": 1}}, "PBE0-D3(BJ) against ωB97M-V": {"on_each_member's_sign": {"agree": 2, "disagree": 0}, "on_each_pair's_order": {"agree": 0, "disagree": 0, "too_close_to_tell": 1}, "mean_difference": -22.5, "mean_absolute_difference_as_percent_of_the_mean_size": 16.2, "mean_absolute_difference_in_changes_between_members_as_percent_of_their_mean_size": null}, "r²SCAN-D4 against ωB97M-V": {"on_each_member's_sign": {"agree": 2, "disagree": 0}, "on_each_pair's_order": {"agree": 0, "disagree": 0, "too_close_to_tell": 1}, "mean_difference": -54.5, "mean_absolute_difference_as_percent_of_the_mean_size": 39.2, "mean_absolute_difference_in_changes_between_members_as_percent_of_their_mean_size": null}, "LC-ωPBE-D3(BJ) against ωB97M-V": {"on_each_member's_sign": {"agree": 2, "disagree": 0}, "on_each_pair's_order": {"agree": 0, "disagree": 0, "too_close_to_tell": 1}, "mean_difference": 20.0, "mean_absolute_difference_as_percent_of_the_mean_size": 14.4, "mean_absolute_difference_in_changes_between_members_as_percent_of_their_mean_size": null}, "ωB97M-V in C-PCM against ωB97M-V": {"on_each_member's_sign": {"agree": 2, "disagree": 0}, "on_each_pair's_order": {"agree": 0, "disagree": 0, "too_close_to_tell": 1}, "mean_difference": 0.6, "mean_absolute_difference_as_percent_of_the_mean_size": 0.7, "mean_absolute_difference_in_changes_between_members_as_percent_of_their_mean_size": null}}}]}